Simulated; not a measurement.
{"formula": "Cu10Al3", "space_group": "P6_3/m", "property": "plasma frequency and Fermi velocity", "method": {"name": "r²SCAN", "program": "The DFT code and BoltzTraP2 26.3.1", "known_error": "In our tests on 28 metals, its plasma frequencies missed the measured ones by 13% in the median and were mostly too high, most of all in the magnets Fe and FeSn, at 1.7 and 2.6 times the measured."}, "notes": ["BoltzTraP2 interpolated the bands from 4030 irreducible k-points. The sums over the Fermi surface are at 300 K, without spin–orbit coupling. The plasma frequency is Drude's, unscreened. All electrons are taken to have one mean free path λ, which isn't calculated. Correlations that make electrons heavier are left out."], "values": {"plasma_frequency_eV": 6.92, "rms_fermi_velocity_1e5_m_per_s": 8.42, "resistivity_times_mean_free_path_1e-16_ohm_m2": 9.38, "lowest_plasma_frequency_eV": 5.98, "highest_plasma_frequency_eV": 8.48, "resistivity_times_mean_free_path_along_best_axis_1e-16_ohm_m2": 6.6, "resistivity_times_mean_free_path_along_worst_axis_1e-16_ohm_m2": 11.9}, "structure": {"cell": {"a": 9.273, "c": 4.187}, "sites": [["Cu", "2c", "1/3", "2/3", 0.25], ["Cu", "6h", 0.0242, 0.4355, 0.25], ["Cu", "6h", 0.1778, 0.0508, 0.25], ["Cu", "6h", 0.488, 0.2821, 0.25], ["Al", "6h", 0.104, 0.743, 0.25]], "relaxed_in": "r²SCAN", "starting_structure": "a guess, made by putting other elements into another crystal's structure, and relaxing or resizing it with learned potentials"}, "ground_state": {"method": "r²SCAN", "program": "dft", "energy_above_hull_meV_per_atom": 0, "magnetic_order": "none"}, "notes_on_the_results": {"notes": ["The plasma frequency is 5.98 eV in the ab plane and 8.48 along c, with a root mean square of 6.92. On their own k-mesh, these sums have 0.31 states per eV and atom at the Fermi level.", "The resistivity times λ is 11.9 × 10⁻¹⁶ Ω m² in the ab plane and 6.60 along c, with a harmonic mean of 9.38."]}, "run_times": {"this_property": ["r²SCAN single point with band energies, 26 runs (26 atoms, 250 k-points): from 15 s (bands at 30 k-points) to 2.5 min (bands at 366 k-points) on 16 vCPUs, summing to 40 min.", "BoltzTraP2, band interpolation and Boltzmann transport, 5 runs (26 atoms, 13 bands): from 8 s (30 irreducible k-points) to 21 s (1,496 irreducible k-points) on 4 vCPUs (AMD EPYC), summing to 72 s.", "BoltzTraP2, band interpolation and Boltzmann transport (26 atoms, 13 bands, 4,030 irreducible k-points): 76 s on 32 vCPUs (AMD EPYC).", "Together these used 12 vCPU-hours."]}}